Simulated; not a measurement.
{"material": "F-43m TmNiSb(110) on I-42d AgAlSe₂(101)", "family": "junctions of semiconductors and insulators", "design": {"substrate": "AgAlSe2", "film": "TmNiSb", "fit": 1}, "method": "One abrupt interface between two stoichiometric slabs in vacuum, at 0 K, with the film strained to the substrate. Indices are on the axes of each space group's standard setting. Each crystal was relaxed beforehand in r²SCAN+rVV10 in VASP. The learned potential PET-MAD ranked its faces and endings, and with D3 chose the arrangement, and but for magnetic metals and some other magnets set the film's thinning and inner displacements and each slab's far face, which DFT holds as they are. r²SCAN+rVV10 in our DFT code (PAW, 480 eV, dipole correction) relaxed up to 6 Å on each side of the interface, and the same atoms of each slab alone, for up to three pairs of endings. The values are those of the pair with the highest work of separation less the cost of its two cuts, which is the potential's less what the bare slabs gain in DFT. Band edges are those of the unstrained bulk crystals in HSE06, plus any spin–orbit shift from r²SCAN in VASP, lined up by the atoms' potentials in each slab's middle, and followed to the interface along any field there.", "check_against_measurements": {"summary": "The valence offsets were compared with published measurements on 103 pairs, whatever face was measured, and the conduction offsets on 40, many of them derived from measured gaps. They were 0.91 and 0.93 eV off (root mean square). Half of the valence offsets were within 0.38 eV, but 19 missed by over 1 eV, and the worst by 3.9 eV. Sorted afterwards, those with a face that is said to be made neutral by a partly filled plane, or with a warning of a field, did no better than predicting no change, and those with a gap of over 6 eV were about 1.2 eV off. The work and the dipole are unchecked. About a fifth of the library was added after this comparison: most of its magnets, ordered alloys and semimetals, every crystal of over 24 atoms, and those with Pr, Nd or a noble gas.", "properties": {"valence offset": {"bar": "missed, with a mean error in a change of 0.92 eV, against a bar of 0.35 and 1.76 for predicting no change", "least_change_taken_as_resolved": "0.95 eV"}, "conduction offset": {"bar": "missed, with a mean error in a change of 0.70 eV, against a bar of 0.35 and 1.42 for predicting no change", "least_change_taken_as_resolved": "0.95 eV"}}}, "known_limit": "Where our DFT code holds a lanthanide's 4f shell in the core, it uses pslibrary's PAW files with an added f projector. That projector was set by agreement with VASP, so a repeat in VASP isn't wholly independent. Our DFT code often warns that a k-mesh, which is shifted off Γ, lacks the crystal's symmetry. For 107 bulk crystals with that warning, the HSE06 gaps were within 0.1 eV of VASP's. Its effect on the slabs is untested.", "warnings": ["The 4f electrons of Tm are held in the core, as for a trivalent atom, by pslibrary's PAW files with an added f projector that was set by agreement with VASP.", "Nothing tests how far the two crystals would react in time, or whether this interface could be grown. Other faces, endings or oxygen contents can give very different values."], "caution": "Some of these results are doubtful; see the notes after them.", "substrate": {"formula": "AgAlSe2", "space_group": "I-42d", "lattice_lengths_A": [5.976, 5.976, 10.875], "face": "(101)", "cells_in_the_ending": 1, "outer_planes_before_relaxing": "Ag, Se at 0.7 Å, Ag at 1.3 Å, Se at 2.2 Å", "on_the_relaxed_bare_face": "each element's outermost atom lies at a depth of 0.0 Å for Se, 0.6 Å for Ag and 2.1 Å for Al", "hse06_gap_eV": 2.31, "r2scan_rvv10_gap_without_spin_orbit_coupling_eV": 1.78, "spin_orbit_coupling_included": true, "bare_ionisation_energy_eV": 6.17, "bare_electron_affinity_eV": 3.86}, "film": {"formula": "TmNiSb", "space_group": "F-43m", "lattice_lengths_A": [6.233, 6.233, 6.233], "face": "(110)", "cells_in_the_ending": 1, "outer_planes_before_relaxing": "TmNiSb, TmNiSb at 2.2 Å", "on_the_relaxed_bare_face": "each element's outermost atom lies at a depth of 0.0 Å for Sb, 0.1 Å for Tm and 0.3 Å for Ni", "note": "The lattice lengths are the unstrained crystal's, and the bare levels the strained film's.", "hse06_gap_eV": 0.38, "r2scan_rvv10_gap_without_spin_orbit_coupling_eV": 0.36, "spin_orbit_coupling_included": true, "bare_ionisation_energy_eV": 3.93, "bare_electron_affinity_eV": 3.55}, "fit": "4 cells of TmNiSb(110) on 3 of AgAlSe₂(101), with [1-11] along [1-3-1], in 111.2 Å² and 216 atoms; the film is strained by +1.7% and −0.5% in the plane and −0.4% along its normal", "values": {"valence_offset_eV": 1.43, "conduction_offset_eV": -0.5, "work_of_separation_J_per_m2": 1.54, "shortest_distance_across_A": 2.4, "interface_dipole_eV": -0.81, "alignment": "straddling (type I), with the lower conduction edge in TmNiSb and the higher valence edge in TmNiSb"}, "standard_errors": {}, "definitions": {"valence_offset_eV": "The film's valence edge less the substrate's.", "conduction_offset_eV": "The film's conduction edge less the substrate's.", "work_of_separation_J_per_m2": "The energy to part the interface into two relaxed slabs, with the film still strained.", "shortest_distance_across_A": "The shortest distance between an atom of the substrate and one of the film.", "interface_dipole_eV": "How far joining raises the film's levels against the substrate's, from where a common vacuum level puts them."}, "search": ["the learned potential PET-MAD, with D3's dispersion, relaxed 32 placings of 2 pairs of endings, and has a work of separation of 1.51 J/m² for this one", "AgAlSe₂ ends, before relaxing and in one cell of its face, in Ag, Se at 0.7 Å, Ag at 1.3 Å, Se at 2.2 Å", "TmNiSb ends, before relaxing and in one cell of its face, in TmNiSb, TmNiSb at 2.2 Å", "the potential has no spin, and was given Y in place of Tm"], "other_endings": ["in the same DFT with AgAlSe₂ ending in Se, Al at 0.5 Å, Se at 1.1 Å, Al at 1.8 Å, which ranks 0.24 J/m² behind: valence offset +1.41 eV, conduction offset −0.51 eV, dipole −1.05 eV and work of separation 1.30 J/m², with a bare ionisation energy of 6.39 eV for AgAlSe₂ and Ni–Al nearest across (its joined cell's furthest atom, of Se, moved 0.91 Å)"], "bonding": "shortest distance across 2.40 Å (Ni–Se, the film's atom first); contacts within 1.17 times their covalent radii and 0.7 Å of both atoms' shortest: Ni–Se 2.7 per nm² at 2.40–2.64 Å, Ni–Ag 4.5 per nm² at 2.53–2.81 Å, Tm–Se 4.5 per nm² at 2.66–2.88 Å, Sb–Ag 7.2 per nm² at 2.72–3.01 Å, Tm–Ag 4.5 per nm² at 3.05–3.28 Å", "structure": {"cell_A": [[8.964, 6.205, 0.0], [-8.964, 6.205, 0.0], [0.0, 0.0, 56.0]], "symbols": "Se Al Se Al Se Ag Se Ag Se Al Se Al Se Ag Se Ag Se Al Se Al Se Ag Se Ag Se Al Se Al Se Ag Se Ag Se Al Se Al Se Ag Se Ag Se Al Se Al Se Ag Se Ag Se Al Se Al Se Ag Se Ag Se Al Se Al Se Ag Se Ag Se Al Se Al Se Ag Se Ag Se Al Se Al Se Ag Se Ag Se Al Se Al Se Ag Se Ag Se Al Se Al Se Ag Se Ag Tm Ni Sb Tm Ni Sb Tm Ni Sb Tm Ni Sb Tm Ni Sb Tm Ni Sb Tm Ni Sb Tm Ni Sb Tm Ni Sb Tm Ni Sb Tm Ni Sb Tm Ni Sb Tm Ni Sb Tm Ni Sb Tm Ni Sb Tm Ni Sb Tm Ni Sb Tm Ni Sb Tm Ni Sb Tm Ni Sb Tm Ni Sb Tm Ni Sb Tm Ni Sb Tm Ni Sb Tm Ni Sb Tm Ni Sb Tm Ni Sb Tm Ni Sb Tm Ni Sb Tm Ni Sb Tm Ni Sb Tm Ni Sb Tm Ni Sb Tm Ni Sb Tm Ni Sb Tm Ni Sb Tm Ni Sb Tm Ni Sb Tm Ni Sb Tm Ni Sb", "substrate_atoms": 96, "positions_from_the_learned_potential_A": [[-1.41, 6.73, 7.27], [-0.37, 8.46, 8.38], [-4.32, 4.37, 8.09], [0.03, 12.35, 8.93], [1.64, 8.09, 9.52], [3.16, 10.18, 10.22], [-7.7, 5.69, 10.95], [0.01, 7.61, 11.54], [-4.48, 3.41, 12.44], [0.0, 11.42, 12.9], [1.71, 7.12, 13.56], [2.99, 9.04, 14.21], [1.49, 10.84, 14.68], [0.0, 6.65, 15.52], [-1.71, 8.56, 16.18], [-0.0, 10.47, 16.83], [1.49, 6.29, 17.68], [2.99, 8.09, 18.14], [1.71, 10.0, 18.8], [-5.98, 5.71, 19.45], [-1.49, 7.52, 19.91], [-0.0, 9.53, 20.76], [-4.7, 5.24, 21.41], [3.25, 6.91, 22.18], [1.66, 8.99, 22.76], [-5.92, 4.65, 23.35], [-1.21, 6.62, 24.23], [0.4, 8.39, 24.66], [-4.3, 4.36, 25.05], [-1.99, 8.13, 26.57], [2.06, 8.33, 26.52], [-6.18, 4.72, 27.2], [-7.38, 6.73, 7.27], [2.62, 2.25, 8.38], [-1.33, 10.57, 8.09], [3.02, 6.14, 8.93], [-4.34, 8.09, 9.52], [-2.82, 10.18, 10.22], [4.26, 5.69, 10.95], [-5.96, 7.61, 11.54], [-1.49, 9.61, 12.44], [2.99, 5.21, 12.9], [-4.26, 7.12, 13.56], [-2.99, 9.04, 14.21], [4.48, 4.64, 14.68], [-5.98, 6.65, 15.52], [1.28, 2.36, 16.18], [2.99, 4.27, 16.83], [-4.48, 6.29, 17.68], [-2.99, 8.09, 18.14], [4.7, 3.8, 18.8], [5.98, 5.71, 19.45], [1.49, 1.31, 19.91], [2.99, 3.33, 20.76], [7.25, 5.24, 21.41], [-2.86, 7.05, 22.15], [-4.48, 9.04, 22.94], [5.94, 4.71, 23.33], [-7.34, 6.5, 23.98], [2.76, 2.34, 24.52], [-1.29, 10.2, 24.87], [0.34, 11.97, 26.11], [-5.76, 8.26, 26.83], [-1.97, 10.84, 27.4], [4.57, 6.73, 7.27], [5.6, 8.46, 8.38], [1.66, 4.37, 8.09], [-2.96, 6.14, 8.93], [-1.35, 1.89, 9.52], [0.17, 3.98, 10.22], [-1.72, 5.69, 10.95], [5.99, 7.61, 11.54], [1.49, 3.41, 12.44], [-2.99, 5.21, 12.9], [-1.28, 0.92, 13.56], [-0.0, 2.83, 14.21], [-1.49, 4.64, 14.68], [5.98, 6.65, 15.52], [4.26, 8.56, 16.18], [-2.99, 4.27, 16.83], [7.47, 6.29, 17.68], [0.0, 1.89, 18.14], [-1.28, 3.8, 18.8], [-0.0, 5.71, 19.45], [4.48, 7.52, 19.91], [-2.99, 3.33, 20.76], [1.28, 5.24, 21.41], [0.01, 0.91, 22.01], [-1.5, 2.88, 22.85], [-0.05, 4.74, 23.33], [4.73, 6.51, 24.34], [-3.0, 2.39, 24.62], [1.33, 4.12, 25.13], [3.18, 5.44, 26.58], [-1.81, 2.34, 26.73], [-1.84, 5.23, 26.98], [2.65, 5.55, 48.67], [0.41, 3.87, 48.49], [2.66, 8.66, 48.73], [-4.07, 8.6, 46.41], [2.66, 7.03, 46.42], [4.9, 5.51, 46.44], [2.66, 5.5, 44.18], [4.9, 3.96, 44.18], [2.66, 2.4, 44.18], [0.42, 2.39, 41.99], [2.66, 7.06, 41.99], [4.9, 5.5, 41.99], [2.66, 5.5, 39.79], [4.9, 3.96, 39.79], [2.66, 2.4, 39.79], [-4.07, 8.6, 37.6], [2.66, 7.06, 37.6], [0.42, 5.5, 37.6], [2.66, 5.5, 35.4], [0.42, 3.96, 35.4], [2.66, 2.4, 35.41], [-4.09, 8.6, 33.18], [2.66, 7.06, 33.17], [4.88, 5.51, 33.19], [2.62, 5.51, 30.94], [4.86, 3.99, 31.01], [2.62, 2.39, 30.89], [-3.98, 8.72, 28.79], [2.58, 7.07, 28.65], [4.86, 5.66, 28.79], [7.14, 5.55, 48.67], [4.89, 3.87, 48.49], [-1.83, 2.46, 48.73], [0.42, 8.6, 46.41], [7.14, 7.03, 46.42], [0.41, 11.72, 46.44], [7.14, 5.5, 44.18], [0.42, 10.16, 44.18], [-1.83, 8.61, 44.18], [-4.07, 8.6, 41.99], [7.14, 7.06, 41.99], [0.42, 11.71, 41.99], [7.14, 5.5, 39.79], [0.42, 10.16, 39.79], [-1.83, 8.61, 39.79], [0.42, 8.6, 37.6], [7.14, 7.06, 37.6], [4.9, 5.5, 37.6], [7.14, 5.5, 35.4], [4.9, 3.96, 35.4], [-1.83, 8.61, 35.41], [0.44, 8.6, 33.18], [7.14, 7.06, 33.17], [0.41, 11.71, 33.18], [7.12, 5.51, 30.96], [0.42, 10.16, 30.97], [-1.82, 8.61, 31.01], [0.29, 8.72, 28.66], [7.15, 7.08, 28.67], [0.43, 11.89, 28.85], [-1.83, 5.55, 48.67], [-4.07, 3.87, 48.49], [-1.83, 8.66, 48.73], [0.42, 2.39, 46.41], [-1.83, 7.03, 46.42], [0.41, 5.51, 46.44], [-1.83, 5.5, 44.18], [0.42, 3.96, 44.18], [-1.83, 2.4, 44.18], [4.9, 8.6, 41.99], [-1.83, 7.06, 41.99], [0.42, 5.5, 41.99], [-1.83, 5.5, 39.79], [0.42, 3.96, 39.79], [-1.83, 2.4, 39.79], [0.42, 2.39, 37.6], [-1.83, 7.06, 37.6], [-4.07, 5.5, 37.6], [-1.83, 5.5, 35.4], [-4.07, 3.96, 35.4], [-1.83, 2.4, 35.41], [0.4, 2.4, 33.14], [-1.82, 7.07, 33.2], [0.42, 5.49, 33.19], [-1.8, 5.47, 31.02], [0.42, 3.86, 30.81], [-1.8, 2.4, 30.83], [0.61, 2.61, 28.21], [-1.83, 7.08, 28.88], [0.39, 5.59, 28.78], [-6.31, 5.55, 48.67], [0.41, 10.08, 48.49], [2.66, 2.46, 48.73], [4.9, 8.6, 46.41], [-6.31, 7.03, 46.42], [-4.07, 5.51, 46.44], [-6.31, 5.5, 44.18], [-4.07, 3.96, 44.18], [2.66, 8.61, 44.18], [0.42, 8.6, 41.99], [-6.31, 7.06, 41.99], [-4.07, 5.5, 41.99], [-6.31, 5.5, 39.79], [-4.07, 3.96, 39.79], [2.66, 8.61, 39.79], [4.9, 8.6, 37.6], [-6.31, 7.06, 37.6], [0.42, 11.71, 37.6], [-6.31, 5.5, 35.4], [0.42, 10.16, 35.4], [2.66, 8.61, 35.41], [4.91, 8.59, 33.15], [-6.32, 7.06, 33.18], [-4.06, 5.49, 33.2], [-6.28, 5.47, 31.0], [-4.04, 3.87, 30.89], [2.66, 8.61, 30.86], [4.85, 8.75, 28.46], [-6.26, 6.94, 28.75], [-4.02, 5.58, 28.86]], "relaxed_positions_A": [[-1.41, 6.73, 7.27], [-0.37, 8.46, 8.38], [-4.32, 4.37, 8.09], [0.03, 12.35, 8.93], [1.64, 8.09, 9.52], [3.16, 10.18, 10.22], [-7.7, 5.69, 10.95], [0.01, 7.61, 11.54], [-4.48, 3.41, 12.44], [0.0, 11.42, 12.9], [1.71, 7.12, 13.56], [2.99, 9.04, 14.21], [1.49, 10.84, 14.68], [0.0, 6.65, 15.52], [-1.71, 8.56, 16.18], [0.0, 10.47, 16.83], [1.49, 6.29, 17.68], [2.99, 8.09, 18.14], [1.71, 10.0, 18.8], [-5.98, 5.71, 19.45], [-1.49, 7.52, 19.91], [0.0, 9.53, 20.76], [-4.7, 5.24, 21.41], [3.24, 6.94, 22.2], [1.67, 9.04, 22.76], [-5.92, 4.69, 23.37], [-1.23, 6.69, 24.22], [0.36, 8.47, 24.65], [-4.3, 4.39, 25.07], [-1.92, 8.07, 26.59], [2.0, 8.37, 26.52], [-6.21, 4.66, 27.29], [-7.38, 6.73, 7.27], [2.62, 2.25, 8.38], [-1.33, 10.57, 8.09], [3.02, 6.14, 8.93], [-4.34, 8.09, 9.52], [-2.82, 10.18, 10.22], [4.26, 5.69, 10.95], [-5.96, 7.61, 11.54], [-1.49, 9.61, 12.44], [2.99, 5.21, 12.9], [-4.26, 7.12, 13.56], [-2.99, 9.04, 14.21], [4.48, 4.64, 14.68], [-5.98, 6.65, 15.52], [1.28, 2.36, 16.18], [2.99, 4.27, 16.83], [-4.48, 6.29, 17.68], [-2.99, 8.09, 18.14], [4.7, 3.8, 18.8], [5.98, 5.71, 19.45], [1.49, 1.31, 19.91], [2.99, 3.33, 20.76], [7.25, 5.24, 21.41], [-2.88, 7.08, 22.16], [-4.5, 9.08, 22.98], [5.96, 4.73, 23.36], [-7.34, 6.55, 24.01], [2.76, 2.39, 24.6], [-1.27, 10.29, 24.89], [0.38, 12.0, 26.19], [-5.89, 8.37, 26.96], [-1.88, 10.68, 27.54], [4.57, 6.73, 7.27], [5.6, 8.46, 8.38], [1.66, 4.37, 8.09], [-2.96, 6.14, 8.93], [-1.35, 1.89, 9.52], [0.17, 3.98, 10.22], [-1.72, 5.69, 10.95], [5.99, 7.61, 11.54], [1.49, 3.41, 12.44], [-2.99, 5.21, 12.9], [-1.28, 0.92, 13.56], [0.0, 2.83, 14.21], [-1.49, 4.64, 14.68], [5.98, 6.65, 15.52], [4.26, 8.56, 16.18], [-2.99, 4.27, 16.83], [7.47, 6.29, 17.68], [0.0, 1.89, 18.14], [-1.28, 3.8, 18.8], [0.0, 5.71, 19.45], [4.48, 7.52, 19.91], [-2.99, 3.33, 20.76], [1.28, 5.24, 21.41], [0.0, 0.93, 22.03], [-1.5, 2.91, 22.87], [-0.07, 4.79, 23.34], [4.74, 6.55, 24.34], [-3.01, 2.42, 24.65], [1.32, 4.19, 25.12], [3.14, 5.58, 26.57], [-1.84, 2.33, 26.8], [-1.82, 5.05, 27.16], [2.66, 5.5, 48.56], [0.42, 3.82, 48.38], [2.66, 8.61, 48.62], [-4.06, 8.55, 46.31], [2.66, 6.98, 46.31], [4.9, 5.47, 46.33], [2.66, 5.45, 44.07], [4.91, 3.91, 44.07], [2.66, 2.36, 44.07], [0.42, 2.35, 41.88], [2.66, 7.01, 41.88], [4.91, 5.46, 41.88], [2.66, 5.45, 39.69], [4.91, 3.91, 39.69], [2.66, 2.36, 39.69], [-4.06, 8.55, 37.49], [2.66, 7.01, 37.49], [0.42, 5.46, 37.49], [2.66, 5.45, 35.3], [0.42, 3.91, 35.3], [2.66, 2.36, 35.3], [-4.07, 8.55, 33.11], [2.66, 7.01, 33.1], [4.89, 5.46, 33.13], [2.65, 5.46, 30.89], [4.87, 3.93, 30.96], [2.64, 2.35, 30.89], [-3.97, 8.66, 28.76], [2.61, 7.05, 28.73], [4.88, 5.61, 28.76], [7.14, 5.5, 48.56], [4.9, 3.82, 48.38], [-1.82, 2.41, 48.62], [0.42, 8.55, 46.31], [7.15, 6.98, 46.31], [0.42, 11.67, 46.33], [7.15, 5.45, 44.07], [0.42, 10.11, 44.07], [-1.82, 8.56, 44.07], [-4.06, 8.55, 41.88], [7.15, 7.01, 41.88], [0.42, 11.66, 41.88], [7.15, 5.45, 39.69], [0.42, 10.11, 39.69], [-1.82, 8.56, 39.69], [0.42, 8.55, 37.49], [7.15, 7.01, 37.49], [4.91, 5.46, 37.49], [7.15, 5.45, 35.3], [4.91, 3.91, 35.3], [-1.82, 8.56, 35.3], [0.44, 8.55, 33.11], [7.15, 7.02, 33.1], [0.42, 11.67, 33.13], [7.11, 5.45, 30.93], [0.42, 10.13, 30.96], [-1.81, 8.58, 30.98], [0.33, 8.65, 28.69], [7.14, 7.01, 28.75], [0.43, 11.88, 28.9], [-1.82, 5.5, 48.56], [-4.06, 3.82, 48.38], [-1.82, 8.61, 48.62], [0.42, 2.35, 46.31], [-1.82, 6.98, 46.31], [0.42, 5.47, 46.33], [-1.82, 5.45, 44.07], [0.42, 3.91, 44.07], [-1.82, 2.36, 44.07], [4.91, 8.55, 41.88], [-1.82, 7.01, 41.88], [0.42, 5.46, 41.88], [-1.82, 5.45, 39.69], [0.42, 3.91, 39.69], [-1.82, 2.36, 39.69], [0.42, 2.35, 37.49], [-1.82, 7.01, 37.49], [-4.06, 5.46, 37.49], [-1.82, 5.45, 35.3], [-4.06, 3.91, 35.3], [-1.82, 2.36, 35.3], [0.42, 2.34, 33.09], [-1.81, 7.02, 33.14], [0.44, 5.45, 33.12], [-1.79, 5.42, 30.97], [0.44, 3.86, 30.86], [-1.79, 2.36, 30.85], [0.56, 2.58, 28.32], [-1.82, 7.04, 28.9], [0.42, 5.56, 28.8], [-6.3, 5.5, 48.56], [0.42, 10.03, 48.38], [2.66, 2.41, 48.62], [4.91, 8.55, 46.31], [-6.3, 6.98, 46.31], [-4.06, 5.47, 46.33], [-6.3, 5.45, 44.07], [-4.06, 3.91, 44.07], [2.66, 8.56, 44.07], [0.42, 8.55, 41.88], [-6.3, 7.01, 41.88], [-4.06, 5.46, 41.88], [-6.3, 5.45, 39.69], [-4.06, 3.91, 39.69], [2.66, 8.56, 39.69], [4.91, 8.55, 37.49], [-6.3, 7.01, 37.49], [0.42, 11.66, 37.49], [-6.3, 5.45, 35.3], [0.42, 10.11, 35.3], [2.66, 8.56, 35.3], [4.91, 8.54, 33.09], [-6.3, 7.02, 33.12], [-4.04, 5.45, 33.13], [-6.28, 5.42, 30.98], [-4.03, 3.86, 30.92], [2.67, 8.57, 30.87], [4.87, 8.7, 28.55], [-6.26, 6.9, 28.81], [-4.03, 5.55, 28.89]], "largest_force_eV_per_A": 0.028}, "notes_on_the_results": {"warnings": ["The joined cell has rearranged, moving an atom of Ag in AgAlSe₂ by 2.2 Å, and another search could end elsewhere.", "The crystals have begun to react or mix, and the values include that. These atoms have lost at least half of their shortest bonds to their own crystal, and are bonded to the other: 1 Se of AgAlSe₂ (from Ag to Ni) and 1 Ag of AgAlSe₂ (from Se to Sb)."]}, "run_times": ["structure search with the learned potential PET-MAD and D3 (216 atoms): 342 s on 16 vCPUs (AMD EPYC).", "r²SCAN+rVV10 potentials and edges of a bulk crystal in our DFT code, 2 runs (3 to 8 atoms): 6 to 7 s each on 16 vCPUs (AMD EPYC).", "HSE06 band edges of a bulk crystal in our DFT code (8 atoms): 9 s on 16 vCPUs (AMD EPYC).", "HSE06 band edges of a bulk crystal in our DFT code (3 atoms): 15 s on 16 vCPUs (AMD EPYC).", "r²SCAN+rVV10 relaxation of a slab in our DFT code, 5 runs (96 to 216 atoms): 71 to 2,584 s each on 16 vCPUs (AMD EPYC, Intel Xeon).", "r²SCAN+rVV10 single point of a slab in our DFT code, 5 runs (96 to 216 atoms): 81 to 1,239 s each on 16 vCPUs (Intel Xeon)."]}